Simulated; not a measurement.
{"material": "I4/mcm Fe₂B(101) on P4/mmm K₂PtCl₄(111)", "family": "metals on semiconductors and insulators", "design": {"substrate": "K2PtCl4", "film": "Fe2B", "fit": 1}, "method": "One abrupt interface between two stoichiometric slabs in vacuum, at 0 K, with the film strained to the substrate. Indices are on the axes of each space group's standard setting. Each crystal was relaxed beforehand in r²SCAN+rVV10 in VASP. The learned potential PET-MAD ranked its faces and endings, and with D3 chose the arrangement, and but for magnetic metals and some other magnets set the film's thinning and inner displacements and each slab's far face, which DFT holds as they are. r²SCAN+rVV10 in our DFT code (PAW, 480 eV, dipole correction) relaxed up to 6 Å on each side of the interface, and the same atoms of each slab alone, for up to three pairs of endings. The values are those of the pair with the highest work of separation less the cost of its two cuts, which is the potential's less what the bare slabs gain in DFT. Band edges are those of the unstrained bulk crystals in HSE06, plus any spin–orbit shift from r²SCAN in VASP, lined up by the atoms' potentials in each slab's middle, and followed to the interface along any field there.", "check_against_measurements": {"summary": "The barriers were compared with published measurements on 249 pairs, whatever face was measured and with a pair's two barriers related by its measured gap, and were 0.45 eV off for electrons and 0.53 for holes (root mean square), with the largest misses on wide gaps. Their differences between two substrates under one metal beat predicting none, though for electrons only narrowly without the gaps of over 5 eV, but those between two metals on one substrate didn't: they were 0.44 eV off against 0.38, though 70% of those measured at 0.2 eV or more had the right sign. The works were compared with those of 62 pairs, mostly from liquid drops on ceramics or glass and then raised by 28% (the median by which the solid metals' calculated surface energies exceed their liquids' measured surface tensions), and were 0.76 J/m² too high on average, most of all on nitrides, SiC and diamond, and their differences were worse than predicting none (1.04 against 0.54 J/m²). The dipole is unchecked. Where two metals' barriers were calculated to differ by 0.65 eV or more, the measured difference was typically a third of that, so a ranking of metals is the calculation's, and may not hold in real contacts. The 25 electron barriers that were calculated at 0.6 eV or less, with 1.5 eV or more for holes, were 0.5 eV too low on average. About a fifth of the library was added after this comparison: most of its magnets, ordered alloys and semimetals, every crystal of over 24 atoms, and those with Pr, Nd or a noble gas. Eleven electron barriers with those metals, seven of them Cr's, were then 0.77 eV off, or 0.43 without Cr on BN, which was 2.2 eV too low. Three more were stopped unfinished.", "properties": {"electron barrier": {"bar": "missed, with an error in a change of substrate of 0.63 eV, against a bar of 0.40 and 1.31 for predicting no change", "least_change_taken_as_resolved": "0.65 eV"}, "hole barrier": {"bar": "missed, with an error in a change of substrate of 0.80 eV, against a bar of 0.40 and 1.71 for predicting no change", "least_change_taken_as_resolved": "0.8 eV"}}, "failed": {"a barrier's change between two metals on one substrate": "an error of 0.44 eV, against a bar of 0.40 and 0.38 for predicting no change", "work of separation": "an error in a change of 1.04 J/m², against a bar of 0.45 and 0.54 for predicting no change"}}, "known_limit": "Against measurements of liquid metals on crystals with a gap, this method's works of separation did worse than predicting no change. They are those of ideal, clean faces, and can be many times the measured ones, above all on diamond, SiC and nitrides.", "warnings": ["Nothing tests how far the two crystals would react in time, or whether this interface could be grown. Other faces, endings or oxygen contents can give very different values."], "caution": "Some of these results are doubtful; see the notes after them.", "substrate": {"formula": "K2PtCl4", "space_group": "P4/mmm", "lattice_lengths_A": [6.973, 6.973, 4.049], "face": "(111)", "cells_in_the_ending": 1, "outer_planes_before_relaxing": "Cl, K₂PtCl₂ at 1.5 Å, Cl₂ at 3.0 Å (the cut goes through a plane of Cl₂, and leaves it partly filled, with Cl)", "on_the_relaxed_bare_face": "each element's outermost atom lies at a depth of 0.0 Å for Cl, 1.4 Å for Pt and 1.5 Å for K", "hse06_gap_eV": 3.07, "r2scan_rvv10_gap_without_spin_orbit_coupling_eV": 2.06, "spin_orbit_coupling_included": true, "bare_ionisation_energy_eV": 6.39, "bare_electron_affinity_eV": 3.31}, "film": {"formula": "Fe2B", "space_group": "I4/mcm", "lattice_lengths_A": [5.081, 5.081, 4.226], "face": "(101)", "cells_in_the_ending": 1, "outer_planes_before_relaxing": "FeB, Fe at 0.5 Å, FeB at 1.8 Å, Fe at 2.2 Å", "on_the_relaxed_bare_face": "each element's outermost atom lies at a depth of 0.0 Å for Fe and 0.4 Å for B", "note": "The lattice lengths are the unstrained crystal's, and the bare levels the strained film's.", "bare_work_function_eV": 4.22}, "fit": "4 cells of Fe₂B(101) on 1 of K₂PtCl₄(111), with [1-1-1] along [01-1], in 62.9 Å² and 126 atoms; the film is strained by −3.0% and −3.5% in the plane and +3.5% along its normal", "values": {"electron_barrier_eV": 0.55, "hole_barrier_eV": 2.52, "work_of_separation_J_per_m2": 1.44, "shortest_distance_across_A": 2.1, "interface_dipole_eV": 0.35}, "standard_errors": {"electron_barrier_eV": 0.2, "hole_barrier_eV": 0.2, "interface_dipole_eV": 0.2}, "definitions": {"electron_barrier_eV": "The substrate's conduction edge less the Fermi level.", "hole_barrier_eV": "The Fermi level less the substrate's valence edge.", "work_of_separation_J_per_m2": "The energy to part the interface into two relaxed slabs, with the film still strained.", "shortest_distance_across_A": "The shortest distance between an atom of the substrate and one of the film.", "interface_dipole_eV": "How far joining raises the film's levels against the substrate's, from where a common vacuum level puts them.", "standard_errors": "Rough allowances for tied endings, a field in a slab, charge in r²SCAN's bands or a semimetal's gap on the k-mesh. They aren't statistical, and leave out the method's own error."}, "search": ["the learned potential PET-MAD, with D3's dispersion, relaxed 32 placings, and has a work of separation of 1.97 J/m² for this one", "K₂PtCl₄ ends, before relaxing and in one cell of its face, in Cl, K₂PtCl₂ at 1.5 Å, Cl₂ at 3.0 Å (the cut goes through a plane of Cl₂, and leaves it partly filled, with Cl)", "Fe₂B ends, before relaxing and in one cell of its face, in FeB, Fe at 0.5 Å, FeB at 1.8 Å, Fe at 2.2 Å", "the potential has no spin, and was given Cr in place of Fe", "in the search, ferromagnetic Fe₂B kept its bulk's structure throughout"], "other_endings": [], "bonding": "shortest distance across 2.10 Å (B–Pt, the film's atom first); contacts within 1.17 times their covalent radii and 0.7 Å of both atoms' shortest: B–Pt 1.6 per nm² at 2.10 Å, Fe–Cl 9.5 per nm² at 2.31–2.66 Å, Fe–Pt 6.4 per nm² at 2.54–2.75 Å, Fe–K 1.6 per nm² at 3.60 Å", "structure": {"cell_A": [[8.063, 0.0, 0.0], [-2.033, 7.802, 0.0], [0.0, 0.0, 44.8]], "symbols": "Cl K K Pt Cl Cl Cl Cl K K Pt Cl Cl Cl Cl K K Pt Cl Cl Cl Cl K K Pt Cl Cl Cl Cl K K Pt Cl Cl Cl Cl K K Pt Cl Cl Cl Fe B Fe Fe B Fe Fe B Fe Fe B Fe Fe B Fe Fe B Fe Fe B Fe Fe B Fe Fe B Fe Fe B Fe Fe B Fe Fe B Fe Fe B Fe Fe B Fe Fe B Fe Fe B Fe Fe B Fe Fe B Fe Fe B Fe Fe B Fe Fe B Fe Fe B Fe Fe B Fe Fe B Fe Fe B Fe Fe B Fe Fe B Fe Fe B Fe", "substrate_atoms": 42, "positions_from_the_learned_potential_A": [[6.69, 1.06, 7.14], [4.21, 0.01, 8.61], [7.08, 3.72, 8.61], [-1.96, 7.74, 8.55], [1.51, 1.76, 8.54], [4.7, 5.9, 8.55], [-0.47, 6.59, 9.91], [4.65, 2.63, 10.28], [2.05, 1.49, 11.7], [5.1, 5.44, 11.7], [6.09, 1.53, 11.72], [-0.55, 3.36, 11.72], [2.64, 7.49, 11.72], [7.51, 0.42, 13.18], [2.65, 4.18, 13.37], [0.03, 3.09, 14.84], [3.05, 6.99, 14.84], [4.07, 3.09, 14.84], [5.48, 4.92, 14.84], [2.65, 1.26, 14.84], [5.48, 2.0, 16.3], [0.62, 5.75, 16.5], [6.06, 4.66, 17.97], [3.05, 0.76, 17.97], [2.03, 4.66, 17.97], [3.45, 6.49, 17.97], [0.62, 2.83, 17.97], [3.45, 3.57, 19.43], [-1.42, 7.32, 19.63], [3.96, 6.22, 20.99], [1.02, 2.41, 21.01], [0.01, 6.27, 21.13], [3.44, 0.33, 21.08], [6.64, 4.43, 21.15], [1.47, 5.22, 22.63], [6.73, 0.29, 23.45], [3.79, 0.45, 24.08], [-0.95, 3.95, 24.1], [4.7, 7.65, 25.76], [1.42, 2.28, 24.84], [4.58, 3.32, 25.48], [-0.4, 6.74, 25.37], [7.41, 0.12, 37.66], [5.39, 5.84, 37.38], [3.38, 6.36, 37.1], [5.42, 0.63, 35.98], [6.42, 5.04, 35.7], [5.42, 6.86, 35.42], [3.41, 6.33, 34.3], [4.44, 0.34, 34.02], [5.44, 4.76, 33.74], [5.45, 6.83, 32.62], [3.44, 7.35, 32.34], [3.45, 5.27, 32.06], [5.48, 4.73, 30.94], [4.47, 6.55, 30.66], [2.46, 7.07, 30.38], [3.48, 5.24, 29.25], [5.5, 5.75, 28.97], [4.5, 7.57, 28.7], [2.49, 7.04, 27.57], [6.53, 4.96, 27.29], [4.52, 5.47, 27.01], [6.4, 4.02, 37.66], [6.41, 1.94, 37.38], [4.39, 2.45, 37.1], [4.4, 4.53, 35.98], [7.44, 1.14, 35.7], [6.43, 2.96, 35.42], [4.43, 2.43, 34.3], [3.42, 4.25, 34.02], [6.46, 0.86, 33.74], [6.47, 2.93, 32.62], [4.45, 3.45, 32.34], [4.46, 1.37, 32.06], [6.49, 0.83, 30.94], [5.49, 2.65, 30.66], [3.47, 3.17, 30.38], [4.5, 1.34, 29.25], [6.52, 1.85, 28.97], [5.51, 3.67, 28.7], [3.51, 3.14, 27.57], [7.55, 1.06, 27.29], [5.54, 1.57, 27.01], [3.38, 0.12, 37.66], [1.36, 5.84, 37.38], [-0.65, 6.36, 37.1], [1.39, 0.63, 35.98], [2.39, 5.04, 35.7], [1.38, 6.86, 35.42], [-0.62, 6.33, 34.3], [0.41, 0.34, 34.02], [1.41, 4.76, 33.74], [1.42, 6.83, 32.62], [-0.59, 7.35, 32.34], [-0.58, 5.27, 32.06], [1.44, 4.73, 30.94], [0.44, 6.55, 30.66], [-1.57, 7.07, 30.38], [-0.55, 5.24, 29.25], [1.47, 5.75, 28.97], [0.46, 7.57, 28.7], [-1.54, 7.04, 27.57], [2.5, 4.96, 27.29], [0.49, 5.47, 27.01], [2.36, 4.02, 37.66], [2.38, 1.94, 37.38], [0.36, 2.45, 37.1], [0.37, 4.53, 35.98], [3.41, 1.14, 35.7], [2.4, 2.96, 35.42], [0.4, 2.43, 34.3], [-0.61, 4.25, 34.02], [2.43, 0.86, 33.74], [2.44, 2.93, 32.62], [0.42, 3.45, 32.34], [0.43, 1.37, 32.06], [2.46, 0.83, 30.94], [1.46, 2.65, 30.66], [-0.56, 3.17, 30.38], [0.47, 1.34, 29.25], [2.49, 1.85, 28.97], [1.48, 3.67, 28.7], [-0.52, 3.14, 27.57], [3.52, 1.06, 27.29], [1.51, 1.57, 27.01]], "relaxed_positions_A": [[6.69, 1.06, 7.14], [4.21, 0.01, 8.61], [7.08, 3.72, 8.61], [-1.96, 7.74, 8.55], [1.51, 1.76, 8.54], [4.7, 5.9, 8.55], [-0.47, 6.59, 9.91], [4.65, 2.63, 10.28], [2.05, 1.49, 11.7], [5.1, 5.44, 11.7], [6.09, 1.53, 11.72], [-0.55, 3.36, 11.72], [2.64, 7.49, 11.72], [7.51, 0.42, 13.18], [2.65, 4.18, 13.37], [0.03, 3.09, 14.84], [3.05, 6.99, 14.84], [4.07, 3.09, 14.84], [5.48, 4.92, 14.84], [2.65, 1.26, 14.84], [5.48, 2.0, 16.3], [0.62, 5.75, 16.5], [6.06, 4.66, 17.97], [3.05, 0.76, 17.97], [2.03, 4.66, 17.97], [3.45, 6.49, 17.97], [0.62, 2.83, 17.97], [3.45, 3.57, 19.43], [-1.42, 7.32, 19.63], [4.05, 6.21, 21.09], [1.05, 2.27, 21.18], [0.06, 6.21, 21.04], [3.48, 0.26, 21.02], [6.7, 4.37, 21.07], [1.51, 5.12, 22.47], [6.71, 0.3, 23.46], [3.78, 0.36, 24.1], [-0.93, 3.7, 24.07], [4.64, 7.74, 25.85], [1.46, 2.14, 24.67], [4.48, 3.5, 25.3], [-0.43, 6.46, 25.13], [7.43, 0.14, 37.62], [5.4, 5.86, 37.34], [3.39, 6.38, 37.06], [5.44, 0.65, 35.93], [6.44, 5.06, 35.65], [5.43, 6.88, 35.38], [3.43, 6.35, 34.25], [4.45, 0.37, 33.97], [5.46, 4.78, 33.69], [5.47, 6.86, 32.57], [3.45, 7.37, 32.29], [3.45, 5.28, 32.05], [5.49, 4.77, 30.92], [4.44, 6.59, 30.69], [2.45, 7.09, 30.36], [3.55, 5.27, 29.26], [5.57, 5.75, 28.94], [4.48, 7.54, 28.69], [2.52, 7.07, 27.46], [6.51, 4.94, 27.57], [4.5, 5.39, 27.0], [6.41, 4.04, 37.62], [6.42, 1.96, 37.34], [4.41, 2.48, 37.06], [4.42, 4.55, 35.93], [7.45, 1.16, 35.65], [6.45, 2.98, 35.38], [4.44, 2.45, 34.25], [3.44, 4.27, 33.97], [6.47, 0.88, 33.69], [6.48, 2.95, 32.57], [4.47, 3.47, 32.29], [4.46, 1.38, 32.04], [6.51, 0.86, 30.88], [5.46, 2.69, 30.71], [3.46, 3.2, 30.35], [4.55, 1.35, 29.28], [6.57, 1.85, 28.94], [5.48, 3.65, 28.76], [3.46, 3.16, 27.5], [7.48, 1.11, 27.41], [5.42, 1.79, 27.06], [3.4, 0.14, 37.62], [1.37, 5.86, 37.34], [-0.64, 6.38, 37.06], [1.4, 0.65, 35.93], [2.41, 5.06, 35.65], [1.4, 6.88, 35.38], [-0.6, 6.35, 34.25], [0.42, 0.37, 33.97], [1.42, 4.78, 33.69], [1.43, 6.86, 32.57], [-0.58, 7.37, 32.29], [-0.58, 5.28, 32.05], [1.47, 4.77, 30.9], [0.42, 6.59, 30.69], [-1.58, 7.1, 30.35], [-0.48, 5.26, 29.3], [1.53, 5.78, 28.94], [0.46, 7.56, 28.68], [-1.52, 7.0, 27.49], [2.43, 5.03, 27.52], [0.44, 5.51, 27.04], [2.38, 4.04, 37.62], [2.39, 1.96, 37.34], [0.38, 2.48, 37.06], [0.39, 4.55, 35.93], [3.42, 1.16, 35.65], [2.42, 2.98, 35.38], [0.41, 2.45, 34.25], [-0.59, 4.27, 33.97], [2.44, 0.88, 33.69], [2.45, 2.95, 32.57], [0.44, 3.47, 32.29], [0.43, 1.38, 32.04], [2.47, 0.87, 30.89], [1.43, 2.68, 30.68], [-0.56, 3.18, 30.37], [0.52, 1.35, 29.22], [2.52, 1.87, 28.91], [1.46, 3.67, 28.71], [-0.51, 3.15, 27.61], [3.46, 1.09, 27.5], [1.46, 1.67, 26.93]], "largest_force_eV_per_A": 0.18}, "notes_on_the_results": {"warnings": ["K₂PtCl₄'s bare levels, and so the dipole, are those of its partly filled plane, and may be far from a real surface's. So may the line-up, where the crystals hardly bond.", "The Fermi level has reached r²SCAN's own conduction band, whose carriers hold it back, so the barriers are less sure. The edges are read just behind the relaxed atoms.", "The joined cell has rearranged, moving an atom of Cl in K₂PtCl₄ by 2.7 Å, and another search could end elsewhere.", "The crystals have begun to react or mix, and the values include that. These atoms have lost at least half of their shortest bonds to their own crystal, and are bonded to the other: 1 Pt of K₂PtCl₄ (from Cl to B) and 3 Cl of K₂PtCl₄ (from Pt to Fe)."]}, "run_times": ["structure search with the learned potential PET-MAD and D3 (126 atoms): 264 s on 16 vCPUs (AMD EPYC).", "r²SCAN+rVV10 potentials and edges of a bulk crystal in our DFT code (7 atoms): 5 s on 16 vCPUs (AMD EPYC).", "HSE06 band edges of a bulk crystal in our DFT code (7 atoms): 10 s on 16 vCPUs (Intel Xeon).", "r²SCAN+rVV10 relaxation of a slab in our DFT code, 3 runs (42 to 126 atoms): 44 to 1,548 s each on 16 vCPUs (AMD EPYC, Intel Xeon).", "r²SCAN+rVV10 single point of a slab in our DFT code, 3 runs (42 to 126 atoms): 27 to 661 s each on 16 vCPUs (AMD EPYC, Intel Xeon)."]}